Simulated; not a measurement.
{"material": "Pm-3m VIr₃(100) on I4/mmm Ba₄Sb₂O(001)", "family": "metals on semiconductors and insulators", "design": {"substrate": "Ba4Sb2O", "film": "VIr3", "fit": 1}, "method": "One abrupt interface between two stoichiometric slabs in vacuum, at 0 K, with the film strained to the substrate. Indices are on the axes of each space group's standard setting. Each crystal was relaxed beforehand in r²SCAN+rVV10 in VASP. The learned potential PET-MAD ranked its faces and endings, and with D3 chose the arrangement, and but for magnetic metals and some other magnets set the film's thinning and inner displacements and each slab's far face, which DFT holds as they are. r²SCAN+rVV10 in our DFT code (PAW, 480 eV, dipole correction) relaxed up to 6 Å on each side of the interface, and the same atoms of each slab alone, for up to three pairs of endings. The values are those of the pair with the highest work of separation less the cost of its two cuts, which is the potential's less what the bare slabs gain in DFT. Band edges are those of the unstrained bulk crystals in HSE06, plus any spin–orbit shift from r²SCAN in VASP, lined up by the atoms' potentials in each slab's middle, and followed to the interface along any field there.", "check_against_measurements": {"summary": "The barriers were compared with published measurements on 249 pairs, whatever face was measured and with a pair's two barriers related by its measured gap, and were 0.45 eV off for electrons and 0.53 for holes (root mean square), with the largest misses on wide gaps. Their differences between two substrates under one metal beat predicting none, though for electrons only narrowly without the gaps of over 5 eV, but those between two metals on one substrate didn't: they were 0.44 eV off against 0.38, though 70% of those measured at 0.2 eV or more had the right sign. The works were compared with those of 62 pairs, mostly from liquid drops on ceramics or glass and then raised by 28% (the median by which the solid metals' calculated surface energies exceed their liquids' measured surface tensions), and were 0.76 J/m² too high on average, most of all on nitrides, SiC and diamond, and their differences were worse than predicting none (1.04 against 0.54 J/m²). The dipole is unchecked. Where two metals' barriers were calculated to differ by 0.65 eV or more, the measured difference was typically a third of that, so a ranking of metals is the calculation's, and may not hold in real contacts. The 25 electron barriers that were calculated at 0.6 eV or less, with 1.5 eV or more for holes, were 0.5 eV too low on average. About a fifth of the library was added after this comparison: most of its magnets, ordered alloys and semimetals, every crystal of over 24 atoms, and those with Pr, Nd or a noble gas. Eleven electron barriers with those metals, seven of them Cr's, were then 0.77 eV off, or 0.43 without Cr on BN, which was 2.2 eV too low. Three more were stopped unfinished.", "properties": {"electron barrier": {"bar": "missed, with an error in a change of substrate of 0.63 eV, against a bar of 0.40 and 1.31 for predicting no change", "least_change_taken_as_resolved": "0.65 eV"}, "hole barrier": {"bar": "missed, with an error in a change of substrate of 0.80 eV, against a bar of 0.40 and 1.71 for predicting no change", "least_change_taken_as_resolved": "0.8 eV"}}, "failed": {"a barrier's change between two metals on one substrate": "an error of 0.44 eV, against a bar of 0.40 and 0.38 for predicting no change", "work of separation": "an error in a change of 1.04 J/m², against a bar of 0.45 and 0.54 for predicting no change"}}, "known_limit": "Against measurements of liquid metals on crystals with a gap, this method's works of separation did worse than predicting no change. They are those of ideal, clean faces, and can be many times the measured ones, above all on diamond, SiC and nitrides. Our DFT code often warns that a k-mesh, which is shifted off Γ, lacks the crystal's symmetry. For 107 bulk crystals with that warning, the HSE06 gaps were within 0.1 eV of VASP's. Its effect on the slabs is untested.", "warnings": ["Nothing tests how far the two crystals would react in time, or whether this interface could be grown. Other faces, endings or oxygen contents can give very different values."], "caution": "Some of these results are doubtful; see the notes after them.", "substrate": {"formula": "Ba4Sb2O", "space_group": "I4/mmm", "lattice_lengths_A": [5.251, 5.251, 18.231], "face": "(001)", "cells_in_the_ending": 1, "outer_planes_before_relaxing": "Ba, Sb at 0.6 Å", "on_the_relaxed_bare_face": "each element's outermost atom lies at a depth of 0.0 Å for Ba, 0.5 Å for Sb and 2.6 Å for O", "hse06_gap_eV": 0.96, "r2scan_rvv10_gap_without_spin_orbit_coupling_eV": 0.91, "spin_orbit_coupling_included": true, "bare_ionisation_energy_eV": 3.44, "bare_electron_affinity_eV": 2.48}, "film": {"formula": "VIr3", "space_group": "Pm-3m", "lattice_lengths_A": [3.8, 3.8, 3.8], "face": "(100)", "cells_in_the_ending": 1, "outer_planes_before_relaxing": "Ir₂, VIr at 1.9 Å", "on_the_relaxed_bare_face": "each element's outermost atom lies at a depth of 0.0 Å for Ir and 1.7 Å for V", "note": "The lattice lengths are the unstrained crystal's, and the bare levels the strained film's.", "bare_work_function_eV": 5.21}, "fit": "2 cells of VIr₃(100) on 1 of Ba₄Sb₂O(001), with [01-1] along [010], in 27.6 Å² and 53 atoms; the film is strained by −2.3% and −2.3% in the plane and +1.7% along its normal", "values": {"electron_barrier_eV": -0.16, "hole_barrier_eV": 1.11, "work_of_separation_J_per_m2": 1.99, "shortest_distance_across_A": 2.81, "interface_dipole_eV": 2.89}, "standard_errors": {"electron_barrier_eV": 0.2, "hole_barrier_eV": 0.2, "interface_dipole_eV": 0.2}, "definitions": {"electron_barrier_eV": "The substrate's conduction edge less the Fermi level.", "hole_barrier_eV": "The Fermi level less the substrate's valence edge.", "work_of_separation_J_per_m2": "The energy to part the interface into two relaxed slabs, with the film still strained.", "shortest_distance_across_A": "The shortest distance between an atom of the substrate and one of the film.", "interface_dipole_eV": "How far joining raises the film's levels against the substrate's, from where a common vacuum level puts them.", "standard_errors": "Rough allowances for tied endings, a field in a slab, charge in r²SCAN's bands or a semimetal's gap on the k-mesh. They aren't statistical, and leave out the method's own error."}, "search": ["the learned potential PET-MAD, with D3's dispersion, relaxed 32 placings of 2 pairs of endings, and has a work of separation of 1.92 J/m² for this one", "Ba₄Sb₂O ends, before relaxing and in one cell of its face, in Ba, Sb at 0.6 Å", "VIr₃ ends, before relaxing and in one cell of its face, in Ir₂, VIr at 1.9 Å"], "other_endings": ["in the same DFT with VIr₃ ending in VIr, Ir₂ at 1.9 Å, which ranks 0.37 J/m² behind: electron barrier −0.14 eV, hole barrier 1.10 eV, dipole +2.99 eV and work of separation 1.77 J/m², with a bare work function of 5.34 eV for VIr₃ and Ir–Sb nearest across (its joined cell's furthest atom, of Sb, moved 0.51 Å; less sure, for charge in r²SCAN's own bands and a negative barrier)"], "bonding": "shortest distance across 2.81 Å (Ir–Sb, the film's atom first); contacts within 1.17 times their covalent radii and 0.7 Å of both atoms' shortest: Ir–Sb 14.5 per nm² at 2.81–2.82 Å, Ir–Ba 14.5 per nm² at 3.11–3.12 Å", "structure": {"cell_A": [[5.251, 0.0, 0.0], [0.0, 5.251, 0.0], [0.0, 0.0, 53.76]], "symbols": "Ba Sb Ba Ba O Sb Ba Ba Sb Ba Ba O Sb Ba Ba Sb Ba Ba O Sb Ba V Ir Ir Ir V Ir Ir Ir V Ir Ir Ir V Ir Ir Ir V Ir Ir Ir V Ir Ir Ir V Ir Ir Ir V Ir Ir Ir", "substrate_atoms": 21, "positions_from_the_learned_potential_A": [[5.25, 0.0, 6.93], [2.63, 2.63, 7.49], [2.62, 5.25, 9.91], [0.0, 2.63, 9.91], [0.01, 0.0, 9.56], [2.63, 2.63, 12.55], [0.0, 0.0, 13.15], [2.63, 2.63, 16.05], [5.25, 5.25, 16.65], [0.0, 2.63, 19.16], [2.63, 0.0, 19.16], [2.63, 2.63, 19.16], [0.0, 0.0, 21.66], [2.63, 2.63, 22.26], [5.25, 5.25, 25.16], [2.63, 2.63, 25.76], [2.64, 0.0, 28.18], [5.25, 2.63, 28.15], [0.01, 5.25, 27.97], [2.71, 2.63, 31.23], [0.07, 0.0, 30.93], [0.1, 2.63, 46.75], [0.1, 0.0, 46.83], [1.41, 1.31, 44.92], [4.04, 1.31, 44.92], [0.1, 2.63, 42.9], [0.1, 0.0, 42.98], [1.41, 1.32, 41.04], [4.04, 1.32, 41.04], [0.1, 2.63, 39.1], [0.1, 0.0, 39.11], [1.41, 1.32, 37.2], [4.03, 1.32, 37.2], [0.1, 2.63, 35.18], [0.1, 0.01, 35.25], [1.41, 1.31, 33.4], [4.04, 1.31, 33.4], [2.73, 0.0, 46.75], [2.72, 2.63, 46.83], [4.04, 3.94, 44.92], [1.41, 3.94, 44.92], [2.73, 0.0, 42.9], [2.72, 2.63, 42.98], [4.04, 3.94, 41.04], [1.41, 3.94, 41.04], [2.72, 0.0, 39.1], [2.72, 2.63, 39.11], [4.04, 3.94, 37.2], [1.41, 3.94, 37.2], [2.73, 0.0, 35.18], [2.72, 2.63, 35.28], [4.04, 3.94, 33.41], [1.41, 3.95, 33.41]], "relaxed_positions_A": [[5.25, 0.0, 6.93], [2.63, 2.63, 7.49], [2.62, 5.25, 9.91], [0.0, 2.63, 9.91], [0.01, 0.0, 9.56], [2.63, 2.63, 12.55], [0.0, 0.0, 13.15], [2.63, 2.63, 16.05], [5.25, 5.25, 16.65], [0.0, 2.63, 19.16], [2.63, 0.0, 19.16], [2.63, 2.63, 19.16], [0.0, 0.0, 21.66], [2.63, 2.63, 22.26], [5.25, 5.25, 25.16], [2.63, 2.63, 25.76], [2.64, 0.0, 28.18], [5.25, 2.63, 28.16], [0.01, 5.25, 27.9], [2.7, 2.63, 31.26], [0.07, 0.0, 30.88], [0.09, 2.63, 46.75], [0.09, -0.0, 46.83], [1.4, 1.31, 44.92], [4.03, 1.31, 44.92], [0.09, 2.63, 42.91], [0.09, 0.0, 42.98], [1.4, 1.32, 41.04], [4.03, 1.31, 41.04], [0.09, 2.63, 39.11], [0.09, 0.0, 39.11], [1.4, 1.31, 37.2], [4.03, 1.31, 37.2], [0.09, 2.63, 35.12], [0.09, 0.0, 35.21], [1.41, 1.32, 33.38], [4.02, 1.32, 33.38], [2.72, 0.0, 46.75], [2.71, 2.63, 46.83], [4.03, 3.94, 44.92], [1.4, 3.94, 44.92], [2.72, 0.0, 42.91], [2.71, 2.63, 42.98], [4.03, 3.94, 41.04], [1.4, 3.94, 41.04], [2.71, 0.0, 39.11], [2.71, 2.63, 39.11], [4.03, 3.95, 37.2], [1.4, 3.95, 37.2], [2.71, 0.0, 35.12], [2.71, 2.63, 35.3], [4.02, 3.93, 33.38], [1.41, 3.94, 33.38]], "largest_force_eV_per_A": 0.043}, "notes_on_the_results": {"warnings": ["The Fermi level has reached r²SCAN's own conduction band, whose carriers hold it back, so the barriers are less sure. The edges are read just behind the relaxed atoms.", "A negative barrier's size isn't reliable, since the edges were corrected after the charge had settled, and the k-mesh misses the band's extremum. It means that there is little or no barrier, and that the other is about the gap."]}, "run_times": ["structure search with the learned potential PET-MAD and D3 (53 atoms): 147 s on 16 vCPUs (AMD EPYC).", "r²SCAN+rVV10 potentials and edges of a bulk crystal in our DFT code (7 atoms): 7 s on 16 vCPUs (AMD EPYC).", "HSE06 band edges of a bulk crystal in our DFT code (7 atoms): 7 s on 16 vCPUs (AMD EPYC).", "r²SCAN+rVV10 relaxation of a slab in our DFT code, 5 runs (21 to 53 atoms): 39 to 204 s each on 16 vCPUs (AMD EPYC, Intel Xeon).", "r²SCAN+rVV10 single point of a slab in our DFT code, 5 runs (21 to 53 atoms): 24 to 245 s each on 16 vCPUs (AMD EPYC, Intel Xeon)."]}